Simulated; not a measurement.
{"property": "segregation of a dopant, solute or vacancy to a planar fault", "host": "C", "host_structure": "diamond-cubic", "fault": "intrinsic stacking fault on (1 1 1)", "guest": "Al on a site of C, neutral, with its carrier, as in a heavily doped crystal", "series": ["Guests on sites of C at the intrinsic stacking fault on (1 1 1) in diamond-cubic C"], "definition": "A segregation energy is that of the cell with the guest at a site, less that with it at the reference, 10.6 Å from the fault's middle. A negative one means that the fault binds the guest. The record is for this charge alone, which needn't be the stable one. The dopant's carrier stays in the cell, at 6.7×10²⁰ per cm³, so a shallow one stands for a heavily doped crystal, and not for a lone neutral dopant.", "method": "r²SCAN in VASP 6.6.1, with plane waves and PAW, in a fixed periodic cell of 264 sites, in which the faults lie 23 Å apart and the guest 8.7 Å from its images. The learned potential PET-MAD, which knows no charge, relaxed 24 starts, with the guest or its neighbours pushed off each site. r²SCAN relaxed every atom, from each ideal site, shaken and without symmetry. It took the PAW files C and Al, and our own optimiser moved the atoms. Any Bader charges are critic2's, on VASP's grid, and any moments are within the PAW spheres. The plane waves had a cutoff of 500 eV, with Gaussian smearing of 0.05 eV, and energies are taken to zero width. It was relaxed on 4×4×1 k-points, and its energy is on 8×8×2. Each final structure was run with and without spin, on the coarser mesh, unless it had closed shells and a gap of over 0.4 eV, and the lower state kept. HSE06 and PBEsol repeated the main sites as single points on r²SCAN's structures, at 500 and 500 eV. The structures were scaled by 0.998 for PBEsol, which brings the pure host to that functional's own volume. HSE06 began from r²SCAN's spin, at the one k-point (¼, ¼, ¼) and with a coarser grid for the orbitals, and its energies add r²SCAN's change from those to its own mesh and grid. There is no spin–orbit coupling, and no vibration or temperature. Neighbours are listed out to 1.88 Å, or to 1.22 times the nearest one's distance if that is more. The clean fault's and the perfect crystal's values are from smaller cells, with their own meshes and cutoffs.", "known_errors": "No segregation energy has been checked against a measurement. Wider or longer cells moved ten guests' energies by 0.003 eV (3%) on average, and at most by 0.019. A search with about three times the starts, and harder shakes, changed one of 32 cases drawn at random by over 0.01 eV: an interstitial H, by 0.08. None of those guests had a lone pair. Any checks and tests that are quoted were made in another program, our DFT code, on like cells. On 33 cases in semiconductors, the two programs' segregation energies differed on average by 0.005 eV (2%) in r²SCAN and 0.004 (2%) in HSE06, and at most by 0.04 of 1.5 eV.", "doubts": ["Some of these results are doubtful; see the notes after them."], "segregation_energy_on_the_site_nearest_the_fault's_middle_eV": {"r2SCAN": -0.682, "HSE06": -0.68, "PBEsol": -0.657}, "agreement": "The methods agree on the sign. They span 0.025, or 4% of their mean size.", "sites": [{"height_ang": -0.26, "segregation_energy_eV": {"r2SCAN": -0.682, "HSE06": -0.68, "PBEsol": -0.657}, "r2SCAN": {"without_the_guest": {"stacking": "hexagonal", "neighbours_ang": "3 C at 1.545, 1 C at 1.564"}, "neighbours_ang": "1 C at 1.783, 3 C at 1.793", "move_off_the_site_ang": 0.0, "bader_charge_e": 2.3, "segregation_on_the_coarser_mesh_eV": -0.684}}, {"height_ang": -1.82, "segregation_energy_eV": {"r2SCAN": -0.242, "HSE06": -0.249, "PBEsol": -0.235}, "r2SCAN": {"without_the_guest": {"stacking": "hexagonal", "neighbours_ang": "3 C at 1.543, 1 C at 1.564"}, "neighbours_ang": "1 C at 1.768, 3 C at 1.783", "move_off_the_site_ang": 0.01, "bader_charge_e": 2.3, "segregation_on_the_coarser_mesh_eV": -0.244}}, {"height_ang": -2.34, "segregation_energy_eV": {"r2SCAN": -0.403}, "r2SCAN": {"without_the_guest": {"stacking": "cubic", "neighbours_ang": "4 C at 1.542"}, "neighbours_ang": "1 C at 1.775, 3 C at 1.789", "move_off_the_site_ang": 0.02, "bader_charge_e": 2.3, "segregation_on_the_coarser_mesh_eV": -0.406}}, {"height_ang": -3.88, "segregation_energy_eV": {"r2SCAN": 0.073}, "r2SCAN": {"without_the_guest": {"stacking": "cubic", "neighbours_ang": "4 C at 1.541"}, "neighbours_ang": "1 C at 1.761, 3 C at 1.779", "move_off_the_site_ang": 0.0, "bader_charge_e": 2.3, "segregation_on_the_coarser_mesh_eV": 0.07}}, {"height_ang": -10.05, "segregation_energy_eV": {"r2SCAN": 0.0}, "r2SCAN": {"without_the_guest": {"stacking": "cubic", "neighbours_ang": "4 C at 1.542"}, "neighbours_ang": "1 C at 1.770, 3 C at 1.781", "move_off_the_site_ang": 0.01, "bader_charge_e": 2.3, "segregation_on_the_coarser_mesh_eV": -0.003}}, {"height_ang": 10.57, "role": "the reference", "stands_at_eV": 0.0, "r2SCAN": {"without_the_guest": {"stacking": "cubic", "neighbours_ang": "4 C at 1.542"}, "neighbours_ang": "1 C at 1.770, 3 C at 1.780", "move_off_the_site_ang": 0.01, "bader_charge_e": 2.3}}], "relaxation_volume_at_the_reference_from_the_cell's_pressure_r2SCAN_ang3": 10.2, "clean_fault_r2SCAN": {"energy_mJ_per_m2": 287, "expansion_along_the_normal_ang": 0.058, "volume_for_each_site_ang3": 5.66}, "perfect_crystal_r2SCAN": {"space_group": "Fd-3m (227)", "unstrained_cell_to_which_the_indices_refer": {"a_ang": 3.561, "b_ang": 3.561, "c_ang": 3.561, "alpha": 90.0, "beta": 90.0, "gamma": 90.0}, "bulk_modulus_at_fixed_shape_and_sites_GPa": 452, "unstrained_gap_on_its_own_denser_mesh_eV": 4.36}, "structures_r2SCAN": {"about": "The atoms are those nearest the guest, in Å from it, with z along the fault's normal.", "cell_ang": [[7.554, -4.361, 0.0], [0.0, 8.722, 0.0], [0.0, 0.0, 22.672]], "at_a_height_of_-0.26_ang": ["Al 0.000 0.000 0.000", "C 0.000 0.000 -1.783", "C 1.459 0.842 0.615", "C 0.000 -1.684 0.615", "C -1.459 0.842 0.615", "C 1.293 2.205 0.006", "C 2.556 0.017 0.006", "C -1.263 -2.222 0.006", "C 1.263 -2.222 0.006", "C -2.556 0.017 0.006", "C -1.293 2.205 0.006", "C 0.000 -1.502 2.111", "C -1.300 0.751 2.111", "C 1.301 0.751 2.111", "C 1.268 0.732 -2.143", "C 0.000 -1.465 -2.143", "C -1.268 0.732 -2.143", "C 0.000 0.000 2.608"], "at_the_reference": ["Al 0.000 0.000 0.000", "C 0.000 0.000 1.770", "C 1.447 0.836 -0.614", "C 0.000 -1.671 -0.614", "C -1.447 0.835 -0.614", "C -1.290 2.206 -0.022", "C 1.290 2.206 -0.022", "C 2.556 0.014 -0.022", "C -1.265 -2.220 -0.022", "C 1.265 -2.220 -0.022", "C -2.556 0.014 -0.022", "C -1.268 -0.733 2.103", "C 1.269 -0.733 2.103", "C 0.000 1.464 2.103", "C 1.293 0.746 -2.102", "C 0.000 -1.493 -2.102", "C -1.294 0.747 -2.102"]}, "notes_on_the_results": {"doubts": ["In HSE06 a structure had a closed gap at its one k-point."]}, "run_times": ["r²SCAN relaxation of the perfect crystal, in VASP (2 atoms): 87 s on 16 vCPUs (AMD EPYC).", "r²SCAN relaxation of a fault, with single points of it and of the perfect crystal, in VASP (22 atoms): 213 s on 32 vCPUs (AMD EPYC).", "a search of a guest's sites and forms on the learned potential PET-MAD (264 atoms): 609 s on 16 vCPUs (AMD EPYC).", "r²SCAN runs of the wide cell without a guest, in VASP, 2 runs (264 atoms): 2,126 to 17,678 s each on 32 vCPUs (AMD EPYC).", "r²SCAN relaxation and single point of a guest at one site, in VASP, 6 runs (264 atoms): 22,929 to 35,042 s each on 32 vCPUs (AMD EPYC, Intel Xeon).", "HSE06 single points on r²SCAN's structures, in VASP, 3 runs (264 atoms): 1,873 to 18,867 s each on 32 vCPUs (AMD EPYC, Intel Xeon).", "PBEsol search for the perfect crystal's volume, in VASP (2 atoms): 15 s on 16 vCPUs (AMD EPYC).", "PBEsol single points on r²SCAN's structures, in VASP, 3 runs (264 atoms): 6,669 to 8,713 s each on 32 vCPUs (AMD EPYC, Intel Xeon)."]}